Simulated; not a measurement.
{"material": "I4₁/a BaAu₂O₄(112) on P4₂/mnm NiF₂(110)", "family": "junctions of semiconductors and insulators", "design": {"substrate": "NiF2", "film": "BaAu2O4", "fit": 1}, "method": "One abrupt interface between two stoichiometric slabs in vacuum, at 0 K, with the film strained to the substrate. Indices are on the axes of each space group's standard setting. Each crystal was relaxed beforehand in r²SCAN+rVV10 in VASP. The learned potential PET-MAD ranked its faces and endings, and with D3 chose the arrangement, and but for magnetic metals and some other magnets set the film's thinning and inner displacements and each slab's far face, which DFT holds as they are. r²SCAN+rVV10 in our DFT code (PAW, 480 eV, dipole correction) relaxed up to 6 Å on each side of the interface, and the same atoms of each slab alone, for up to three pairs of endings. The values are those of the pair with the highest work of separation less the cost of its two cuts, which is the potential's less what the bare slabs gain in DFT. That pair's bare film is then compared, by its shape, with a table, made once beforehand, of the substrates that this library's calculations relaxed for the same cut of its face. Here the most like of them lies clearly above the lowest in a cell that tiles this one, of those with no more paired anions. So the film is also started from that lowest slab, strained to fit, and relaxed and run in the same way as the search's. It ends 0.37 J/m² lower, so the work of separation, the film's bare levels and the dipole are that film's. The field that carries the film's band edges to the interface in the joined cell is still fitted with the search's own film. Band edges are those of the unstrained bulk crystals in HSE06, plus any spin–orbit shift, lined up by the atoms' potentials in each slab's middle, and followed to the interface along any field there. The spin–orbit shifts of BaAu₂O₄ are from r²SCAN in VASP.", "check_against_measurements": {"summary": "The valence offsets were compared with published measurements on 103 pairs, whatever face was measured, and the conduction offsets on 40, many of them derived from measured gaps. They were 0.91 and 0.93 eV off (root mean square). Half of the valence offsets were within 0.38 eV, but 19 missed by over 1 eV, and the worst by 3.9 eV. Sorted afterwards, those with a face that is said to be made neutral by a partly filled plane, or with a warning of a field, did no better than predicting no change, and those with a gap of over 6 eV were about 1.2 eV off. The work and the dipole are unchecked. About a fifth of the library was added after this comparison: most of its magnets, ordered alloys and semimetals, every crystal of over 24 atoms, and those with Pr, Nd or a noble gas.", "properties": {"valence offset": {"bar": "missed, with a mean error in a change of 0.92 eV, against a bar of 0.35 and 1.76 for predicting no change", "least_change_taken_as_resolved": "0.95 eV"}, "conduction offset": {"bar": "missed, with a mean error in a change of 0.70 eV, against a bar of 0.35 and 1.42 for predicting no change", "least_change_taken_as_resolved": "0.95 eV"}}}, "known_limit": "Our DFT code often warns that a k-mesh, which is shifted off Γ, lacks the crystal's symmetry. For 107 bulk crystals with that warning, the HSE06 gaps were within 0.1 eV of VASP's. Its effect on the slabs is untested.", "warnings": ["HSE06 can miss a magnet's gap by over 1 eV. It makes those of iron(III)'s and chromium(III)'s oxides too wide, and those of manganese(II)'s compounds too narrow.", "Nothing tests how far the two crystals would react in time, or whether this interface could be grown. Other faces, endings or oxygen contents can give very different values."], "caution": "Some of these results are doubtful; see the notes after them.", "substrate": {"formula": "NiF2", "space_group": "P4_2/mnm", "lattice_lengths_A": [4.618, 4.618, 3.058], "face": "(110)", "cells_in_the_ending": 1, "outer_planes_before_relaxing": "F, Ni₂F₂ at 1.3 Å, F at 2.6 Å", "on_the_relaxed_bare_face": "each element's outermost atom lies at a depth of 0.0 Å for F and 1.2 Å for Ni", "space_group_note": "The group is that without the spins. The cell was relaxed in a magnetic order of lower symmetry.", "hse06_gap_eV": 5.99, "r2scan_rvv10_gap_without_spin_orbit_coupling_eV": 3.04, "spin_orbit_coupling_included": false, "bare_ionisation_energy_eV": 9.37, "bare_electron_affinity_eV": 3.38}, "film": {"formula": "BaAu2O4", "space_group": "I4_1/a", "lattice_lengths_A": [6.426, 6.426, 10.284], "face": "(112)", "cells_in_the_ending": 1, "outer_planes_before_relaxing": "AuO, O at 0.6 Å, O at 1.0 Å, Ba₂Au₂O₂ at 1.7 Å (the cut goes through a plane of Au₂O₂, and leaves it partly filled, with AuO)", "on_the_relaxed_bare_face": "each element's outermost atom lies at a depth of 0.0 Å for O, 0.6 Å for Au and 1.8 Å for Ba", "note": "The lattice lengths are the unstrained crystal's, and the bare levels the strained film's.", "hse06_gap_eV": 3.0, "r2scan_rvv10_gap_without_spin_orbit_coupling_eV": 1.83, "spin_orbit_coupling_included": true, "bare_ionisation_energy_eV": 7.08, "bare_electron_affinity_eV": 4.07}, "fit": "1 cell of BaAu₂O₄(112) on 3 of NiF₂(110), with [11-1] along [1-10], in 59.9 Å² and 192 atoms; the film is strained by +0.9% and −4.8% in the plane and +2.7% along its normal", "values": {"valence_offset_eV": 1.18, "conduction_offset_eV": -1.8, "work_of_separation_J_per_m2": 1.13, "shortest_distance_across_A": 1.88, "interface_dipole_eV": -1.11, "alignment": "straddling (type I), with the lower conduction edge in BaAu₂O₄ and the higher valence edge in BaAu₂O₄"}, "standard_errors": {}, "definitions": {"valence_offset_eV": "The film's valence edge less the substrate's.", "conduction_offset_eV": "The film's conduction edge less the substrate's.", "work_of_separation_J_per_m2": "The energy to part the interface into two relaxed slabs, with the film still strained.", "shortest_distance_across_A": "The shortest distance between an atom of the substrate and one of the film.", "interface_dipole_eV": "How far joining raises the film's levels against the substrate's, from where a common vacuum level puts them."}, "search": ["the learned potential PET-MAD, with D3's dispersion, relaxed 32 placings, and has a work of separation of 1.16 J/m² for this one, against its own bare slabs", "NiF₂ ends, before relaxing and in one cell of its face, in F, Ni₂F₂ at 1.3 Å, F at 2.6 Å", "BaAu₂O₄ ends, before relaxing and in one cell of its face, in AuO, O at 0.6 Å, O at 1.0 Å, Ba₂Au₂O₂ at 1.7 Å (the cut goes through a plane of Au₂O₂, and leaves it partly filled, with AuO)", "the potential has no spin, and was given Mg in place of Ni"], "other_endings": [], "bonding": "shortest distance across 1.88 Å (O–Ni, the film's atom first); contacts within 1.17 times their covalent radii and 0.7 Å of both atoms' shortest: O–Ni 3.3 per nm² at 1.88–1.91 Å, Au–F 1.7 per nm² at 2.13 Å, Ba–F 5.0 per nm² at 2.66–2.93 Å", "magnetism": ["bulk NiF₂ is antiferromagnetic, with 1.7 µB on Ni, which came lowest from 7 collinear starts in VASP's r²SCAN before it was relaxed, by 14 meV for each magnetic atom; longer and non-collinear orders weren't tried, and the real crystal's may differ", "in our DFT code's spheres, which differ from VASP's, its magnetic atoms nearest the interface have 1.6 to 1.7 µB on Ni, against 1.7 µB on Ni at the bare face; inside the slab they have 1.7 µB on Ni", "NiF₂'s cells are counted as magnetic ones, and its slab's moments needn't cancel", "with spins started as in the bulk, the joined cell has 0.0 µB, and its parts 0.0"], "moments_of_the_structures_atoms_bohr_magnetons": [-0.09, 1.66, -1.68, 0.04, 0.04, -0.02, -0.02, 1.7, -1.69, 0.03, 0.03, -0.04, -0.04, 1.7, -1.7, 0.04, 0.04, -0.04, -0.04, 1.7, -1.7, 0.04, 0.04, -0.04, -0.04, 1.7, -1.7, 0.04, 0.04, -0.05, -0.04, 1.64, -1.69, 0.03, 0.04, -0.07, -0.09, 1.66, -1.68, 0.04, 0.04, -0.02, -0.02, 1.7, -1.69, 0.03, 0.03, -0.04, -0.04, 1.7, -1.7, 0.04, 0.04, -0.03, -0.04, 1.7, -1.7, 0.04, 0.04, -0.03, -0.03, 1.7, -1.7, 0.04, 0.04, -0.02, -0.04, 1.67, -1.69, 0.04, 0.04, -0.05, -0.09, 1.66, -1.68, 0.04, 0.04, -0.02, -0.02, 1.7, -1.69, 0.03, 0.03, -0.04, -0.04, 1.7, -1.7, 0.04, 0.04, -0.03, -0.04, 1.7, -1.7, 0.04, 0.04, -0.04, -0.04, 1.69, -1.7, 0.04, 0.04, -0.05, -0.04, 1.66, -1.7, 0.04, 0.04, -0.08, 0.04, 0.12, 0.11, -0.01, 0.11, -0.0, 0.0, 0.02, -0.17, 0.02, -0.01, 0.01, -0.01, 0.01, -0.01, -0.21, -0.0, 0.0, -0.0, -0.0, -0.0, 0.0, 0.0, -0.0, -0.0, 0.0, 0.0, 0.0, -0.0, 0.0, -0.0, 0.0, -0.0, -0.0, 0.0, -0.0, 0.0, 0.0, 0.0, 0.0, 0.0, 0.0, 0.0, -0.0, -0.0, -0.0, 0.0, -0.0, 0.0, -0.0, -0.0, 0.0, -0.0, 0.0, -0.0, 0.0, 0.0, -0.0, 0.0, -0.0, 0.0, -0.0, 0.0, -0.0, -0.0, -0.0, 0.0, 0.0, -0.01, 0.0, 0.0, -0.0, -0.0, 0.0, 0.01, 0.0, 0.0, 0.0, -0.0, -0.01, 0.02, 0.09, 0.07, -0.0], "structure": {"cell_A": [[0.0, 6.531, 0.0], [-9.173, 0.0, 0.0], [0.0, 0.0, 53.76]], "symbols": "F Ni Ni F F F F Ni Ni F F F F Ni Ni F F F F Ni Ni F F F F Ni Ni F F F F Ni Ni F F F F Ni Ni F F F F Ni Ni F F F F Ni Ni F F F F Ni Ni F F F F Ni Ni F F F F Ni Ni F F F F Ni Ni F F F F Ni Ni F F F F Ni Ni F F F F Ni Ni F F F F Ni Ni F F F F Ni Ni F F F Au O O O O Ba Ba Au Au O O O O Au Au O O O O Ba Ba Au Au O O O O Au Au O O O O Ba Ba Au Au O O O O Au Au O O O O Ba Ba Au Au O O O O Au Au O O O O Ba Ba Au Au O O O O Au Au O O O O Ba Ba Au Au O O O O Au", "substrate_atoms": 108, "positions_from_the_learned_potential_A": [[-6.12, 0.0, 6.73], [-6.12, 3.27, 8.13], [-4.59, 6.53, 7.87], [-4.59, 2.04, 7.92], [-4.59, 4.5, 7.92], [-6.11, 6.53, 9.28], [-6.12, 3.27, 10.03], [-6.12, 6.53, 11.25], [-4.59, 3.26, 11.32], [-4.59, 5.24, 11.28], [-4.59, 1.29, 11.28], [-6.12, 3.27, 12.57], [-6.12, 0.0, 13.26], [-6.12, 3.27, 14.54], [-4.59, 0.0, 14.54], [-4.59, 1.98, 14.54], [-4.59, 4.55, 14.54], [-6.12, 0.0, 15.83], [-6.12, 3.27, 16.52], [-6.12, 0.0, 17.81], [-4.59, 3.27, 17.81], [-4.59, 5.24, 17.81], [-4.59, 1.29, 17.81], [-6.12, 3.27, 19.1], [-6.12, 0.0, 19.79], [-6.11, 3.26, 21.06], [-4.6, 6.52, 21.05], [-4.58, 1.97, 21.08], [-4.59, 4.55, 21.05], [-6.1, 6.53, 22.36], [-6.1, 3.29, 23.03], [-6.13, 0.06, 24.34], [-4.6, 3.26, 24.35], [-4.58, 5.24, 24.4], [-4.49, 1.28, 24.26], [-6.16, 3.29, 25.58], [-3.06, 0.0, 6.73], [-3.06, 3.27, 8.13], [-1.53, 6.53, 7.87], [-1.53, 2.04, 7.92], [-1.53, 4.5, 7.92], [-3.06, 6.53, 9.28], [-3.06, 3.27, 10.03], [-3.06, 6.53, 11.25], [-1.53, 3.26, 11.32], [-1.53, 5.24, 11.28], [-1.53, 1.29, 11.28], [-3.06, 3.27, 12.57], [-3.06, 0.0, 13.26], [-3.06, 3.27, 14.54], [-1.53, 0.0, 14.54], [-1.53, 1.98, 14.54], [-1.53, 4.55, 14.54], [-3.06, 0.0, 15.83], [-3.06, 3.27, 16.52], [-3.06, 0.0, 17.81], [-1.53, 3.27, 17.81], [-1.53, 5.24, 17.81], [-1.53, 1.29, 17.81], [-3.06, 3.27, 19.1], [-3.06, 0.0, 19.79], [-3.06, 3.27, 21.09], [-1.51, 6.52, 21.08], [-1.54, 1.98, 21.08], [-1.53, 4.55, 21.05], [-3.07, 6.46, 22.3], [-3.07, 3.31, 23.09], [-3.03, 6.42, 24.22], [-1.47, 3.22, 24.29], [-1.52, 5.2, 24.29], [-1.64, 1.26, 24.22], [-2.89, 3.19, 25.74], [-0.0, 0.0, 6.73], [-0.0, 3.27, 8.13], [-7.64, 6.53, 7.87], [-7.65, 2.04, 7.92], [-7.64, 4.5, 7.92], [-9.17, 6.53, 9.28], [-0.0, 3.27, 10.03], [-9.17, 6.53, 11.25], [-7.64, 3.26, 11.32], [-7.64, 5.24, 11.28], [-7.64, 1.29, 11.28], [0.0, 3.27, 12.57], [0.0, 0.0, 13.26], [0.0, 3.27, 14.54], [-7.64, 0.0, 14.54], [-7.64, 1.98, 14.54], [-7.64, 4.55, 14.54], [0.0, 0.0, 15.83], [0.0, 3.27, 16.52], [0.0, 0.0, 17.81], [-7.64, 3.27, 17.81], [-7.64, 5.24, 17.81], [-7.64, 1.29, 17.81], [0.0, 3.27, 19.1], [0.0, 0.0, 19.79], [-0.0, 3.26, 21.05], [-7.65, 6.53, 21.11], [-7.64, 1.98, 21.06], [-7.64, 4.55, 21.06], [-0.01, 6.52, 22.39], [-9.17, 3.29, 22.98], [-0.05, 0.04, 24.48], [-7.66, 3.33, 24.27], [-7.66, 5.3, 24.39], [-7.68, 1.34, 24.28], [-9.14, 3.21, 25.52], [-8.91, 0.4, 46.43], [-3.21, 4.66, 46.17], [-7.88, 5.37, 47.03], [-5.8, 0.7, 46.33], [-3.48, 3.54, 45.4], [-3.32, 0.7, 45.46], [-0.73, 4.09, 45.4], [-6.48, 5.5, 45.59], [-6.6, 2.23, 45.35], [-0.74, 1.59, 45.15], [-7.32, 3.98, 44.63], [-5.06, 5.67, 44.16], [-1.64, 6.09, 43.59], [-4.36, 3.89, 43.6], [-9.13, 0.66, 43.52], [-7.37, 1.59, 43.53], [-3.73, 2.04, 43.11], [-1.35, 3.63, 42.68], [-8.32, 6.28, 41.93], [-7.9, 3.64, 41.88], [-5.56, 0.41, 41.87], [-2.16, 2.0, 41.87], [-2.17, 5.26, 41.87], [-5.21, 4.24, 41.79], [-2.97, 0.36, 41.04], [-0.54, 1.95, 40.69], [-6.21, 2.44, 40.1], [-9.05, 0.16, 40.11], [-4.47, 3.43, 40.11], [-2.72, 4.42, 40.13], [-8.38, 4.9, 39.53], [-5.96, 6.49, 39.17], [-3.72, 2.61, 38.44], [-3.34, 6.47, 38.37], [-1.0, 3.25, 38.35], [-6.76, 4.86, 38.36], [-6.75, 1.59, 38.36], [-0.62, 0.58, 38.29], [-7.56, 3.23, 37.55], [-5.13, 4.81, 37.2], [-1.62, 5.3, 36.6], [-4.46, 3.02, 36.61], [-9.05, 6.3, 36.61], [-7.3, 0.75, 36.63], [-3.8, 1.23, 36.04], [-1.37, 2.82, 35.68], [-8.31, 5.47, 34.94], [-7.93, 2.8, 34.88], [-5.59, 6.11, 34.85], [-2.17, 1.19, 34.86], [-2.17, 4.46, 34.87], [-5.21, 3.45, 34.8], [-2.97, 6.09, 34.05], [-0.54, 1.15, 33.7], [-6.21, 1.63, 33.1], [-9.05, 5.89, 33.12], [-4.47, 2.63, 33.12], [-2.72, 3.61, 33.14], [-8.38, 4.1, 32.54], [-5.96, 5.68, 32.18], [-3.63, 1.78, 31.54], [-3.34, 5.64, 31.38], [-0.95, 2.42, 31.22], [-6.76, 4.03, 31.38], [-6.76, 0.78, 31.36], [-0.67, 6.31, 31.32], [-7.52, 2.4, 30.51], [-5.11, 3.93, 30.25], [-1.73, 4.58, 29.42], [-4.28, 2.19, 29.73], [-9.08, 5.44, 29.62], [-7.32, 6.41, 29.66], [-3.17, 0.6, 29.22], [-1.18, 2.32, 28.34], [-8.4, 4.44, 28.1], [-7.86, 1.88, 27.57], [-6.01, 4.78, 27.88], [-1.86, 0.62, 27.62], [-2.15, 3.92, 27.61], [-5.0, 2.38, 27.87], [-2.93, 5.66, 26.73], [-0.33, 0.35, 26.43], [-6.11, 0.25, 26.3], [-4.35, 0.7, 27.04]], "relaxed_positions_A": [[-6.12, 0.0, 6.73], [-6.12, 3.27, 8.13], [-4.59, 6.53, 7.87], [-4.59, 2.04, 7.92], [-4.59, 4.5, 7.92], [-6.11, 6.53, 9.28], [-6.12, 3.27, 10.03], [-6.12, 6.53, 11.25], [-4.59, 3.26, 11.32], [-4.59, 5.24, 11.28], [-4.59, 1.29, 11.28], [-6.12, 3.27, 12.57], [-6.12, 0.0, 13.26], [-6.12, 3.27, 14.54], [-4.59, 0.0, 14.54], [-4.59, 1.98, 14.54], [-4.59, 4.55, 14.54], [-6.12, 0.0, 15.83], [-6.12, 3.27, 16.52], [-6.12, 0.0, 17.81], [-4.59, 3.27, 17.81], [-4.59, 5.24, 17.81], [-4.59, 1.29, 17.81], [-6.12, 3.27, 19.1], [-6.12, 0.0, 19.79], [-6.11, 3.26, 21.08], [-4.59, 6.52, 21.07], [-4.58, 1.97, 21.09], [-4.58, 4.54, 21.06], [-6.11, 6.49, 22.38], [-6.08, 3.29, 23.06], [-6.12, 0.06, 24.37], [-4.58, 3.23, 24.39], [-4.59, 5.2, 24.43], [-4.48, 1.27, 24.3], [-6.17, 3.26, 25.61], [-3.06, 0.0, 6.73], [-3.06, 3.27, 8.13], [-1.53, 6.53, 7.87], [-1.53, 2.04, 7.92], [-1.53, 4.5, 7.92], [-3.06, 6.53, 9.28], [-3.06, 3.27, 10.03], [-3.06, 6.53, 11.25], [-1.53, 3.26, 11.32], [-1.53, 5.24, 11.28], [-1.53, 1.29, 11.28], [-3.06, 3.27, 12.57], [-3.06, 0.0, 13.26], [-3.06, 3.27, 14.54], [-1.53, 0.0, 14.54], [-1.53, 1.98, 14.54], [-1.53, 4.55, 14.54], [-3.06, 0.0, 15.83], [-3.06, 3.27, 16.52], [-3.06, 0.0, 17.81], [-1.53, 3.27, 17.81], [-1.53, 5.24, 17.81], [-1.53, 1.29, 17.81], [-3.06, 3.27, 19.1], [-3.06, 0.0, 19.79], [-3.06, 3.26, 21.09], [-1.52, 6.52, 21.09], [-1.54, 1.97, 21.1], [-1.54, 4.54, 21.05], [-3.07, 6.46, 22.38], [-3.08, 3.31, 23.09], [-3.05, 6.4, 24.35], [-1.5, 3.21, 24.31], [-1.53, 5.18, 24.35], [-1.65, 1.25, 24.24], [-2.92, 3.14, 25.76], [-0.0, 0.0, 6.73], [-0.0, 3.27, 8.13], [-7.64, 6.53, 7.87], [-7.65, 2.04, 7.92], [-7.64, 4.5, 7.92], [-9.17, 6.53, 9.28], [-0.0, 3.27, 10.03], [-9.17, 6.53, 11.25], [-7.64, 3.26, 11.32], [-7.64, 5.24, 11.28], [-7.64, 1.29, 11.28], [0.0, 3.27, 12.57], [0.0, 0.0, 13.26], [0.0, 3.27, 14.54], [-7.64, 0.0, 14.54], [-7.64, 1.98, 14.54], [-7.64, 4.55, 14.54], [0.0, 0.0, 15.83], [0.0, 3.27, 16.52], [0.0, 0.0, 17.81], [-7.64, 3.27, 17.81], [-7.64, 5.24, 17.81], [-7.64, 1.29, 17.81], [0.0, 3.27, 19.1], [0.0, 0.0, 19.79], [-0.0, 3.26, 21.05], [-7.65, 6.52, 21.1], [-7.64, 1.97, 21.09], [-7.64, 4.54, 21.07], [-0.0, 6.5, 22.41], [-9.18, 3.29, 23.0], [-0.07, 0.04, 24.47], [-7.66, 3.32, 24.28], [-7.67, 5.3, 24.44], [-7.68, 1.34, 24.3], [-9.16, 3.2, 25.56], [-8.87, 0.45, 46.37], [-3.17, 4.7, 46.12], [-7.84, 5.41, 46.97], [-5.76, 0.75, 46.27], [-3.44, 3.58, 45.34], [-3.28, 0.74, 45.4], [-0.69, 4.13, 45.34], [-6.44, 5.55, 45.54], [-6.56, 2.28, 45.29], [-0.7, 1.64, 45.1], [-7.28, 4.02, 44.58], [-5.02, 5.72, 44.1], [-1.6, 6.14, 43.54], [-4.32, 3.94, 43.54], [-9.1, 0.7, 43.47], [-7.33, 1.64, 43.47], [-3.7, 2.09, 43.05], [-1.31, 3.68, 42.62], [-8.28, 6.32, 41.87], [-7.87, 3.69, 41.83], [-5.52, 0.45, 41.82], [-2.12, 2.04, 41.82], [-2.13, 5.3, 41.81], [-5.18, 4.28, 41.74], [-2.93, 0.41, 40.99], [-0.5, 2.0, 40.64], [-6.17, 2.48, 40.04], [-9.01, 0.21, 40.06], [-4.43, 3.48, 40.06], [-2.68, 4.46, 40.08], [-8.35, 4.95, 39.48], [-5.92, 6.53, 39.12], [-3.68, 2.65, 38.38], [-3.3, 6.52, 38.32], [-0.96, 3.3, 38.29], [-6.72, 4.91, 38.3], [-6.72, 1.64, 38.31], [-0.58, 0.63, 38.24], [-7.52, 3.27, 37.49], [-5.09, 4.86, 37.14], [-1.58, 5.35, 36.54], [-4.43, 3.07, 36.56], [-9.02, 6.34, 36.56], [-7.27, 0.8, 36.58], [-3.76, 1.28, 35.98], [-1.34, 2.87, 35.62], [-8.27, 5.52, 34.88], [-7.89, 2.85, 34.82], [-5.55, 6.16, 34.8], [-2.14, 1.24, 34.81], [-2.13, 4.5, 34.81], [-5.17, 3.49, 34.74], [-2.93, 6.14, 34.0], [-0.5, 1.19, 33.64], [-6.17, 1.68, 33.05], [-9.01, 5.93, 33.06], [-4.43, 2.68, 33.06], [-2.68, 3.66, 33.08], [-8.35, 4.14, 32.48], [-5.92, 5.73, 32.13], [-3.56, 1.85, 31.47], [-3.29, 5.69, 31.35], [-0.91, 2.48, 31.21], [-6.72, 4.08, 31.34], [-6.74, 0.81, 31.31], [-0.64, 6.38, 31.27], [-7.49, 2.45, 30.47], [-5.08, 4.01, 30.21], [-1.73, 4.61, 29.41], [-4.29, 2.27, 29.7], [-9.09, 5.46, 29.6], [-7.33, 6.44, 29.62], [-3.24, 0.67, 29.02], [-1.13, 2.34, 28.28], [-8.48, 4.44, 28.08], [-7.84, 1.83, 27.54], [-6.13, 4.73, 27.83], [-1.77, 0.65, 27.51], [-2.14, 3.92, 27.59], [-5.14, 2.32, 27.89], [-2.94, 5.66, 26.74], [-0.23, 0.28, 26.35], [-6.06, 0.24, 26.23], [-4.42, 0.59, 27.28]], "largest_force_eV_per_A": 0.075}, "notes_on_the_results": {"warnings": ["Alone, the slab of BaAu₂O₄ carries a field, by which its bare levels were moved 0.14 eV.", "Alone, the slab of BaAu₂O₄ has states deep in its gap, as a face that isn't fully reconstructed does. Its bare levels, the dipole and the work may therefore be far from a real surface's, and so may the line-up where the crystals hardly bond.", "The joined cell has next to no gap in r²SCAN, so the offsets depend on how the states there are filled.", "The joined cell has rearranged, moving an atom of Au in BaAu₂O₄ by 1.8 Å, and another search could end elsewhere.", "Alone, the slab of BaAu₂O₄ has rearranged, moving an atom of O by 3.3 Å. Its bare levels are that slab's, and the work is measured against it.", "The joined cell is the search's own, and wasn't started again from the lower bare film, so it may not be the lowest. A lower one would have a higher work, and could have another line-up and dipole.", "The comparison with measurements had each search's own bare slabs and joined cell, so it doesn't test a work that is found this way."]}, "run_times": ["structure search with the learned potential PET-MAD and D3 (192 atoms): 530 s on 16 vCPUs (AMD EPYC).", "r²SCAN+rVV10 potentials and edges of a bulk crystal in our DFT code, 2 runs (6 to 14 atoms): 6 to 7 s each on 16 vCPUs (AMD EPYC).", "HSE06 band edges of a bulk crystal in our DFT code, 2 runs (6 to 14 atoms): 16 to 18 s each on 16 vCPUs (Intel Xeon).", "r²SCAN+rVV10 relaxation of a slab in our DFT code, 3 runs (84 to 192 atoms): 251 to 3,857 s each on 16 vCPUs (AMD EPYC, Intel Xeon).", "r²SCAN+rVV10 single point of a slab in our DFT code, 3 runs (84 to 192 atoms): 63 to 939 s each on 16 vCPUs (AMD EPYC, Intel Xeon).", "r²SCAN+rVV10 relaxation of the film that starts from the table's slab in our DFT code (84 atoms): 190 s on 16 vCPUs (Intel Xeon).", "r²SCAN+rVV10 single point of the film that starts from the table's slab in our DFT code (84 atoms): 119 s on 16 vCPUs (Intel Xeon).", "HSE06 band edges of NiF₂, at listed points and over the zone, in our DFT code (6 atoms): 15 s on 16 vCPUs (AMD EPYC).", "HSE06 band edges of BaAu₂O₄, at listed points and over the zone, in our DFT code (14 atoms): 23 s on 16 vCPUs (Intel Xeon)."]}